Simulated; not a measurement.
{"material": "R-3m MgAl₂Se₄(0001) on Pmc2₁ ScAlN₂(010) [wurtzite (10-10)]", "family": "junctions of semiconductors and insulators", "design": {"substrate": "ScAlN2", "film": "MgAl2Se4", "fit": 1}, "method": "One abrupt interface between two stoichiometric slabs in vacuum, at 0 K, with the film strained to the substrate. Indices are on the axes of each space group's standard setting. Each crystal was relaxed beforehand in r²SCAN+rVV10 in VASP. The learned potential PET-MAD ranked its faces and endings, and with D3 chose the arrangement, and but for magnetic metals and some other magnets set the film's thinning and inner displacements and each slab's far face, which DFT holds as they are. r²SCAN+rVV10 in our DFT code (PAW, 480 eV, dipole correction) relaxed up to 6 Å on each side of the interface, and the same atoms of each slab alone, for up to three pairs of endings. The values are those of the pair with the highest work of separation less the cost of its two cuts, which is the potential's less what the bare slabs gain in DFT. Band edges are those of the unstrained bulk crystals in HSE06, plus any spin–orbit shift from r²SCAN in VASP, lined up by the atoms' potentials in each slab's middle, and followed to the interface along any field there.", "check_against_measurements": {"summary": "The valence offsets were compared with published measurements on 103 pairs, whatever face was measured, and the conduction offsets on 40, many of them derived from measured gaps. They were 0.91 and 0.93 eV off (root mean square). Half of the valence offsets were within 0.38 eV, but 19 missed by over 1 eV, and the worst by 3.9 eV. Sorted afterwards, those with a face that is said to be made neutral by a partly filled plane, or with a warning of a field, did no better than predicting no change, and those with a gap of over 6 eV were about 1.2 eV off. The work and the dipole are unchecked. About a fifth of the library was added after this comparison: most of its magnets, ordered alloys and semimetals, every crystal of over 24 atoms, and those with Pr, Nd or a noble gas.", "properties": {"valence offset": {"bar": "missed, with a mean error in a change of 0.92 eV, against a bar of 0.35 and 1.76 for predicting no change", "least_change_taken_as_resolved": "0.95 eV"}, "conduction offset": {"bar": "missed, with a mean error in a change of 0.70 eV, against a bar of 0.35 and 1.42 for predicting no change", "least_change_taken_as_resolved": "0.95 eV"}}}, "known_limit": "Our DFT code often warns that a k-mesh, which is shifted off Γ, lacks the crystal's symmetry. For 107 bulk crystals with that warning, the HSE06 gaps were within 0.1 eV of VASP's. Its effect on the slabs is untested.", "warnings": ["Under this face, ScAlN₂'s ordered cell has planes with unlike shares of Sc and Al, where a random alloy's are alike. So its bare levels and the values belong to this ordering and ending, and needn't be the alloy's.", "ScAlN₂ is a small ordered cell, which stands for a crystal whose mixed atoms are usually disordered. Its gap and band edges may differ from a random one's by a few tenths of an eV.", "Nothing tests how far the two crystals would react in time, or whether this interface could be grown. Other faces, endings or oxygen contents can give very different values."], "substrate": {"formula": "ScAlN2", "space_group": "Pmc2_1", "lattice_lengths_A": [3.322, 5.916, 4.934], "face": "(010)", "cells_in_the_ending": 1, "outer_planes_before_relaxing": "ScN, AlN at 1.0 Å, AlN at 2.8 Å", "on_the_relaxed_bare_face": "each element's outermost atom lies at a depth of 0.0 Å for Sc, 0.0 Å for N and 0.9 Å for Al", "hse06_gap_eV": 4.21, "r2scan_rvv10_gap_without_spin_orbit_coupling_eV": 3.37, "spin_orbit_coupling_included": false, "bare_ionisation_energy_eV": 4.51, "bare_electron_affinity_eV": 0.3}, "film": {"formula": "MgAl2Se4", "space_group": "R-3m", "lattice_lengths_A": [3.874, 3.874, 38.571], "face": "(0001)", "cells_in_the_ending": 1, "outer_planes_before_relaxing": "Se, Al at 1.1 Å", "on_the_relaxed_bare_face": "each element's outermost atom lies at a depth of 0.0 Å for Se, 1.1 Å for Al and 4.8 Å for Mg", "note": "The lattice lengths are the unstrained crystal's, and the bare levels the strained film's.", "hse06_gap_eV": 1.96, "r2scan_rvv10_gap_without_spin_orbit_coupling_eV": 1.75, "spin_orbit_coupling_included": true, "bare_ionisation_energy_eV": 5.4, "bare_electron_affinity_eV": 3.44}, "fit": "5 cells of MgAl₂Se₄(0001) on 4 of ScAlN₂(010), with [10-10] along [100], in 65.6 Å² and 198 atoms; the film is strained by +1.9% and −1.0% in the plane and +0.1% along its normal", "values": {"valence_offset_eV": -0.87, "conduction_offset_eV": -3.12, "work_of_separation_J_per_m2": 0.49, "shortest_distance_across_A": 3.14, "interface_dipole_eV": 0.02, "alignment": "staggered (type II), with the lower conduction edge in MgAl₂Se₄ and the higher valence edge in ScAlN₂"}, "standard_errors": {}, "definitions": {"valence_offset_eV": "The film's valence edge less the substrate's.", "conduction_offset_eV": "The film's conduction edge less the substrate's.", "work_of_separation_J_per_m2": "The energy to part the interface into two relaxed slabs, with the film still strained.", "shortest_distance_across_A": "The shortest distance between an atom of the substrate and one of the film.", "interface_dipole_eV": "How far joining raises the film's levels against the substrate's, from where a common vacuum level puts them."}, "search": ["the learned potential PET-MAD, with D3's dispersion, relaxed 32 placings, and has a work of separation of 0.59 J/m² for this one", "ScAlN₂ ends, before relaxing and in one cell of its face, in ScN, AlN at 1.0 Å, AlN at 2.8 Å", "MgAl₂Se₄ ends, before relaxing and in one cell of its face, in Se, Al at 1.1 Å", "ScAlN₂'s indices are on its ordered cell's axes, and its (010) is the (10-10) face of its parent wurtzite"], "other_endings": [], "bonding": "shortest distance across 3.14 Å (Se–Sc, the film's atom first); contacts within 1.17 times their covalent radii and 0.7 Å of both atoms' shortest: Se–Sc 9.2 per nm² at 3.14–3.32 Å", "structure": {"cell_A": [[-6.643, 0.0, 0.0], [-3.322, -9.868, 0.0], [0.0, 0.0, 60.48]], "symbols": "Sc N Al N N Al N Sc Sc N Al N N Al N Sc Sc N Al N N Al N Sc Sc N Al N N Al N Sc Sc N Al N N Al N Sc Sc N Al N N Al N Sc Sc N Al N N Al N Sc Sc N Al N N Al N Sc Sc N Al N N Al N Sc Sc N Al N N Al N Sc Sc N Al N N Al N Sc Sc N Al N N Al N Sc Sc N Al N N Al N Sc Sc N Al N N Al N Sc Sc N Al N N Al N Sc Sc N Al N N Al N Sc Se Al Se Mg Se Al Se Se Al Se Mg Se Al Se Se Al Se Mg Se Al Se Se Al Se Mg Se Al Se Se Al Se Mg Se Al Se Se Al Se Mg Se Al Se Se Al Se Mg Se Al Se Se Al Se Mg Se Al Se Se Al Se Mg Se Al Se Se Al Se Mg Se Al Se", "substrate_atoms": 128, "positions_from_the_learned_potential_A": [[-6.65, -4.96, 6.97], [-6.65, -2.07, 6.99], [-4.99, -2.5, 7.83], [-4.99, -4.42, 7.97], [-4.99, -1.96, 9.64], [-4.99, -0.09, 9.76], [-6.65, -4.63, 10.67], [-6.65, -2.46, 10.72], [-6.64, -4.93, 12.78], [-6.64, -2.16, 12.83], [-4.98, -2.56, 13.76], [-4.98, -4.44, 13.88], [-4.98, -1.97, 15.53], [-4.98, -0.09, 15.65], [-6.64, -4.63, 16.58], [-6.64, -2.46, 16.62], [-6.64, -4.93, 18.7], [-6.64, -2.16, 18.75], [-4.98, -2.56, 19.67], [-4.98, -4.44, 19.79], [-4.98, -1.97, 21.45], [-4.98, -0.09, 21.56], [-6.64, -4.63, 22.49], [-6.64, -2.46, 22.54], [-6.65, -4.93, 24.61], [-6.65, -2.16, 24.65], [-4.99, -2.56, 25.58], [-4.99, -4.43, 25.67], [-4.99, -1.96, 27.37], [-4.99, -0.04, 27.48], [-6.66, -4.53, 28.3], [-6.67, -2.49, 28.4], [-3.33, -4.96, 6.97], [-3.33, -2.07, 6.99], [-1.67, -2.5, 7.83], [-1.67, -4.42, 7.97], [-1.67, -1.96, 9.64], [-1.67, -0.09, 9.76], [-3.33, -4.63, 10.67], [-3.33, -2.46, 10.72], [-3.32, -4.93, 12.78], [-3.32, -2.16, 12.83], [-1.66, -2.56, 13.76], [-1.66, -4.44, 13.88], [-1.66, -1.97, 15.53], [-1.66, -0.09, 15.65], [-3.32, -4.63, 16.58], [-3.32, -2.46, 16.62], [-3.32, -4.93, 18.7], [-3.32, -2.16, 18.75], [-1.66, -2.56, 19.67], [-1.66, -4.44, 19.79], [-1.66, -1.97, 21.45], [-1.66, -0.09, 21.56], [-3.32, -4.63, 22.49], [-3.32, -2.46, 22.54], [-3.33, -4.93, 24.61], [-3.33, -2.16, 24.65], [-1.67, -2.56, 25.57], [-1.67, -4.43, 25.66], [-1.67, -1.95, 27.34], [-1.67, -0.03, 27.48], [-3.32, -4.52, 28.3], [-3.31, -2.49, 28.4], [-3.33, -0.03, 6.97], [-6.65, -7.01, 6.99], [-4.99, -7.44, 7.83], [-4.99, -9.36, 7.97], [-4.99, -6.9, 9.64], [-4.99, -5.02, 9.76], [-6.65, -9.56, 10.67], [-6.65, -7.4, 10.72], [-6.64, -9.86, 12.78], [-6.64, -7.09, 12.83], [-4.98, -7.49, 13.76], [-4.98, -9.37, 13.88], [-4.98, -6.9, 15.53], [-4.98, -5.03, 15.65], [-6.64, -9.56, 16.58], [-6.64, -7.4, 16.62], [-6.64, -9.86, 18.7], [-6.64, -7.09, 18.75], [-4.98, -7.49, 19.67], [-4.98, -9.37, 19.79], [-4.98, -6.9, 21.45], [-4.98, -5.03, 21.56], [-6.64, -9.56, 22.49], [-6.64, -7.4, 22.54], [-6.65, -9.86, 24.61], [-6.65, -7.1, 24.66], [-4.99, -7.49, 25.58], [-4.99, -9.36, 25.67], [-4.99, -6.89, 27.37], [-4.99, -4.97, 27.48], [-6.66, -9.45, 28.3], [-6.66, -7.42, 28.41], [-6.65, -0.03, 6.97], [-3.33, -7.01, 6.99], [-8.31, -7.44, 7.83], [-8.31, -9.36, 7.97], [-8.31, -6.9, 9.64], [-8.31, -5.02, 9.76], [-3.33, -9.56, 10.67], [-3.33, -7.4, 10.72], [-3.32, -9.86, 12.78], [-3.32, -7.09, 12.83], [-8.3, -7.49, 13.76], [-8.3, -9.37, 13.88], [-8.3, -6.9, 15.53], [-8.3, -5.03, 15.65], [-3.32, -9.56, 16.58], [-3.32, -7.4, 16.62], [-3.32, -9.86, 18.7], [-3.32, -7.09, 18.75], [-8.3, -7.49, 19.67], [-8.3, -9.37, 19.79], [-8.3, -6.9, 21.45], [-8.3, -5.03, 21.56], [-3.32, -9.56, 22.49], [-3.32, -7.4, 22.54], [-3.33, -9.86, 24.61], [-3.33, -7.1, 24.66], [-8.31, -7.49, 25.57], [-8.31, -9.37, 25.67], [-8.31, -6.89, 27.35], [-8.31, -4.97, 27.47], [-3.33, -9.45, 28.31], [-3.32, -7.42, 28.41], [-6.31, -2.52, 53.51], [-0.75, -0.54, 52.46], [-0.67, -0.53, 50.18], [-6.22, -2.5, 48.75], [-1.82, -2.5, 47.32], [-5.1, -0.53, 45.03], [-6.19, -2.5, 43.99], [-1.82, -2.5, 40.64], [-6.24, -2.5, 39.6], [-6.2, -2.5, 37.31], [-5.12, -0.53, 35.88], [-0.71, -0.52, 34.4], [-0.59, -0.5, 32.12], [-5.01, -0.59, 31.09], [-2.98, -4.49, 53.51], [-4.08, -2.52, 52.46], [-3.99, -2.5, 50.18], [-2.9, -4.48, 48.75], [-5.14, -4.48, 47.32], [-1.78, -2.5, 45.03], [-2.87, -4.47, 43.99], [-5.15, -4.47, 40.64], [-2.91, -4.47, 39.6], [-2.88, -4.48, 37.31], [-1.8, -2.5, 35.88], [-4.02, -2.5, 34.48], [-3.98, -2.53, 32.22], [-1.72, -2.49, 31.09], [-2.98, -8.44, 53.51], [-4.08, -6.46, 52.46], [-3.99, -6.45, 50.18], [-2.9, -8.42, 48.75], [-5.14, -8.42, 47.32], [-8.42, -6.45, 45.03], [-2.87, -8.42, 43.99], [-5.15, -8.42, 40.64], [-2.91, -8.42, 39.6], [-2.88, -8.42, 37.31], [-8.44, -6.45, 35.88], [-4.02, -6.45, 34.47], [-3.95, -6.41, 32.21], [-8.37, -6.52, 31.08], [-6.31, -6.46, 53.51], [-7.4, -4.49, 52.46], [-7.31, -4.48, 50.18], [-6.22, -6.45, 48.75], [-8.46, -6.45, 47.32], [-5.1, -4.48, 45.03], [-6.19, -6.45, 43.99], [-8.47, -6.45, 40.64], [-6.24, -6.45, 39.6], [-6.2, -6.45, 37.31], [-5.12, -4.48, 35.88], [-7.36, -4.48, 34.38], [-7.23, -4.51, 32.1], [-5.0, -4.47, 31.11], [-2.98, -0.54, 53.51], [-7.4, -8.44, 52.46], [-7.31, -8.42, 50.18], [-2.9, -0.53, 48.75], [-5.14, -0.53, 47.32], [-5.1, -8.42, 45.03], [-2.87, -0.53, 43.99], [-5.15, -0.53, 40.64], [-2.91, -0.53, 39.6], [-2.88, -0.53, 37.31], [-5.12, -8.42, 35.88], [-7.35, -8.43, 34.43], [-7.27, -8.48, 32.16], [-5.03, -8.35, 31.12]], "relaxed_positions_A": [[-6.65, -4.96, 6.97], [-6.65, -2.07, 6.99], [-4.99, -2.5, 7.83], [-4.99, -4.42, 7.97], [-4.99, -1.96, 9.64], [-4.99, -0.09, 9.76], [-6.65, -4.63, 10.67], [-6.65, -2.46, 10.72], [-6.64, -4.93, 12.78], [-6.64, -2.16, 12.83], [-4.98, -2.56, 13.76], [-4.98, -4.44, 13.88], [-4.98, -1.97, 15.53], [-4.98, -0.09, 15.65], [-6.64, -4.63, 16.58], [-6.64, -2.46, 16.62], [-6.64, -4.93, 18.7], [-6.64, -2.16, 18.75], [-4.98, -2.56, 19.67], [-4.98, -4.44, 19.79], [-4.98, -1.97, 21.45], [-4.98, -0.09, 21.56], [-6.64, -4.63, 22.49], [-6.64, -2.46, 22.54], [-6.65, -4.93, 24.61], [-6.65, -2.15, 24.66], [-4.99, -2.56, 25.58], [-4.99, -4.44, 25.69], [-4.99, -1.97, 27.38], [-4.99, -0.05, 27.49], [-6.66, -4.54, 28.34], [-6.67, -2.49, 28.39], [-3.33, -4.96, 6.97], [-3.33, -2.07, 6.99], [-1.67, -2.5, 7.83], [-1.67, -4.42, 7.97], [-1.67, -1.96, 9.64], [-1.67, -0.09, 9.76], [-3.33, -4.63, 10.67], [-3.33, -2.46, 10.72], [-3.32, -4.93, 12.78], [-3.32, -2.16, 12.83], [-1.66, -2.56, 13.76], [-1.66, -4.44, 13.88], [-1.66, -1.97, 15.53], [-1.66, -0.09, 15.65], [-3.32, -4.63, 16.58], [-3.32, -2.46, 16.62], [-3.32, -4.93, 18.7], [-3.32, -2.16, 18.75], [-1.66, -2.56, 19.67], [-1.66, -4.44, 19.79], [-1.66, -1.97, 21.45], [-1.66, -0.09, 21.56], [-3.32, -4.63, 22.49], [-3.32, -2.46, 22.54], [-3.33, -4.93, 24.61], [-3.33, -2.16, 24.66], [-1.67, -2.56, 25.56], [-1.67, -4.44, 25.68], [-1.67, -1.96, 27.35], [-1.67, -0.04, 27.49], [-3.32, -4.54, 28.32], [-3.31, -2.5, 28.39], [-3.33, -0.03, 6.97], [-6.65, -7.01, 6.99], [-4.99, -7.44, 7.83], [-4.99, -9.36, 7.97], [-4.99, -6.9, 9.64], [-4.99, -5.02, 9.76], [-6.65, -9.56, 10.67], [-6.65, -7.4, 10.72], [-6.64, -9.86, 12.78], [-6.64, -7.09, 12.83], [-4.98, -7.49, 13.76], [-4.98, -9.37, 13.88], [-4.98, -6.9, 15.53], [-4.98, -5.03, 15.65], [-6.64, -9.56, 16.58], [-6.64, -7.4, 16.62], [-6.64, -9.86, 18.7], [-6.64, -7.09, 18.75], [-4.98, -7.49, 19.67], [-4.98, -9.37, 19.79], [-4.98, -6.9, 21.45], [-4.98, -5.03, 21.56], [-6.64, -9.56, 22.49], [-6.64, -7.4, 22.54], [-6.65, -9.86, 24.61], [-6.65, -7.09, 24.66], [-4.99, -7.49, 25.57], [-4.99, -9.37, 25.68], [-4.99, -6.9, 27.37], [-4.99, -4.98, 27.49], [-6.65, -9.47, 28.33], [-6.65, -7.43, 28.4], [-6.65, -0.03, 6.97], [-3.33, -7.01, 6.99], [-8.31, -7.44, 7.83], [-8.31, -9.36, 7.97], [-8.31, -6.9, 9.64], [-8.31, -5.02, 9.76], [-3.33, -9.56, 10.67], [-3.33, -7.4, 10.72], [-3.32, -9.86, 12.78], [-3.32, -7.09, 12.83], [-8.3, -7.49, 13.76], [-8.3, -9.37, 13.88], [-8.3, -6.9, 15.53], [-8.3, -5.03, 15.65], [-3.32, -9.56, 16.58], [-3.32, -7.4, 16.62], [-3.32, -9.86, 18.7], [-3.32, -7.09, 18.75], [-8.3, -7.49, 19.67], [-8.3, -9.37, 19.79], [-8.3, -6.9, 21.45], [-8.3, -5.03, 21.56], [-3.32, -9.56, 22.49], [-3.32, -7.4, 22.54], [-3.33, -9.86, 24.61], [-3.33, -7.09, 24.66], [-8.31, -7.5, 25.57], [-8.31, -9.38, 25.68], [-8.31, -6.9, 27.36], [-8.31, -4.99, 27.48], [-3.33, -9.48, 28.34], [-3.32, -7.43, 28.4], [-6.3, -2.52, 53.5], [-0.75, -0.55, 52.45], [-0.66, -0.54, 50.16], [-6.22, -2.51, 48.74], [-1.81, -2.51, 47.31], [-5.1, -0.53, 45.02], [-6.19, -2.51, 43.97], [-1.82, -2.51, 40.63], [-6.23, -2.51, 39.58], [-6.19, -2.51, 37.3], [-5.11, -0.54, 35.87], [-0.71, -0.52, 34.39], [-0.59, -0.5, 32.1], [-5.01, -0.6, 31.08], [-2.98, -4.5, 53.5], [-4.07, -2.52, 52.45], [-3.98, -2.51, 50.16], [-2.9, -4.48, 48.74], [-5.13, -4.48, 47.31], [-1.77, -2.51, 45.02], [-2.86, -4.48, 43.97], [-5.14, -4.48, 40.63], [-2.91, -4.48, 39.58], [-2.87, -4.48, 37.3], [-1.79, -2.51, 35.87], [-4.02, -2.51, 34.5], [-3.98, -2.52, 32.23], [-1.73, -2.49, 31.1], [-2.98, -8.44, 53.5], [-4.07, -6.47, 52.45], [-3.98, -6.46, 50.16], [-2.9, -8.43, 48.74], [-5.13, -8.43, 47.31], [-8.42, -6.46, 45.02], [-2.86, -8.43, 43.97], [-5.14, -8.43, 40.63], [-2.91, -8.43, 39.58], [-2.87, -8.43, 37.3], [-8.43, -6.46, 35.87], [-4.02, -6.45, 34.48], [-3.95, -6.41, 32.2], [-8.37, -6.52, 31.08], [-6.3, -6.47, 53.5], [-7.39, -4.5, 52.45], [-7.3, -4.48, 50.16], [-6.22, -6.46, 48.74], [-8.46, -6.46, 47.31], [-5.1, -4.48, 45.02], [-6.19, -6.45, 43.97], [-8.46, -6.46, 40.63], [-6.23, -6.45, 39.58], [-6.19, -6.46, 37.3], [-5.11, -4.48, 35.87], [-7.36, -4.49, 34.37], [-7.22, -4.5, 32.07], [-4.99, -4.46, 31.1], [-2.98, -0.55, 53.5], [-7.39, -8.44, 52.45], [-7.3, -8.43, 50.16], [-2.9, -0.54, 48.74], [-5.13, -0.54, 47.31], [-5.1, -8.43, 45.02], [-2.86, -0.53, 43.97], [-5.14, -0.53, 40.63], [-2.91, -0.53, 39.58], [-2.87, -0.54, 37.3], [-5.11, -8.43, 35.87], [-7.35, -8.44, 34.43], [-7.26, -8.47, 32.14], [-5.02, -8.34, 31.1]], "largest_force_eV_per_A": 0.027}, "run_times": ["structure search with the learned potential PET-MAD and D3 (198 atoms): 313 s on 16 vCPUs (AMD EPYC).", "r²SCAN+rVV10 potentials and edges of a bulk crystal in our DFT code, 2 runs (7 to 8 atoms): 4 to 10 s each on 16 vCPUs (AMD EPYC).", "HSE06 band edges of a bulk crystal in our DFT code, 2 runs (7 to 8 atoms): 5 to 10 s each on 16 vCPUs (AMD EPYC).", "r²SCAN+rVV10 relaxation of a slab in our DFT code, 3 runs (70 to 198 atoms): 77 to 1,008 s each on 16 vCPUs (Intel Xeon).", "r²SCAN+rVV10 single point of a slab in our DFT code, 3 runs (70 to 198 atoms): 46 to 533 s each on 16 vCPUs (AMD EPYC, Intel Xeon)."]}